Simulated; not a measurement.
{"property": "nucleation of a metal on a surface: a small cluster, flat against heaped", "metal": "Zn", "atoms": 4, "substrate": "monolayer h-BN", "series": ["Zn clusters on monolayer h-BN, by the number of atoms", "Clusters of 4 atoms on monolayer h-BN, by the metal", "Clusters of 4 Zn atoms, by the substrate"], "slab": "It's one free-standing layer. Its cell has 50 atoms.", "method": "Plane-wave PAW DFT, with a dipole correction, a 2×2 k-mesh and 0.03 eV of Gaussian smearing, from which the energies are extrapolated to none. r²SCAN+rVV10 (cutoff 510 eV) chose the structures. PBEsol (510 eV) and rev-vdW-DF2 (510 eV) relaxed those again wherever they give a value, with no wider search. Each of these has its own lattice constant. HSE06+D3(BJ) (510 eV) gives single points on r²SCAN+rVV10's structures. In the DFT code each final energy had a search for lower electronic states with collinear spins, which doesn't try every magnetic order. There is no spin–orbit, zero-point or thermal term, and no vibrations were calculated. The free atom is in each method's lowest state, which needn't be the real atom's.", "search": "The learned potentials PET-MAD-S v1.6.0 and PET-OMat-S v1.0.0 (with D3) and a third one relaxed 450 random, grown and altered starts, and any that split or came within 4.3 Å of its periodic image was dropped. r²SCAN+rVV10 at 450 eV on a 1×1 k-mesh shifted off Γ began to relax 18 of their low structures, and went on with 9, of which 4 had the full settings. A potential also chose some of the relaxations' steps, but every structure here ends on DFT's own forces (at most 0.06 eV/Å, or 0.08 in the other relaxed methods).", "definitions": "A cluster is heaped if an atom sits on top of others, or stands over 1.2 Å above one and clearly further from the slab, so an upright one counts. Any other is called flat, and can be tilted, puckered or even three-dimensional. Either may be a saddle. One under which a bond of the slab has parted counts apart, as reacted. Reactions, alloying and defects weren't searched for. But for their difference, the energies are of the lower of flat and heaped, and a positive binding is a gain.", "known_errors": "This method missed our own marks against measurements. In r²SCAN+rVV10, dimers' binding on metals had a median error of 47% (0.09 eV; always guessing the measured median gives 34%), too strong in 6 of 14, with the right sign in 10 of 11 changes over 0.1 eV. Lone atoms' binding, nearly all on metals, had a median error of 26% (0.53 eV; always guessing the measured median gives 15%), too strong in 21 of 26, with the right sign in 48 of 62 changes over 0.1 eV. Whether the flat cluster of six is the lower gave the observed wetting in 50 of 59 pairs, and wrongly said 'wets' in 9 and 'does not wet' in 0, while guessing that metals alone are wetted gets 50. No nitride, silica or passivated face was among these. A search of twice the effort from another seed, on 25 random pairs of this sort, ended over 0.1 eV lower for 8 of 129 structures and as much higher for 1 (by at most 1.2 eV, or 11% of that one's binding against free atoms). It found 6 forms that the first hadn't, and missed 3. With a denser mesh (and a metal one layer thicker) or a wider sheet, the binding per atom of 12 clusters of four against free atoms moved by at most 0.09 eV (2%). Heaped less flat moved by at most 0.11 eV (10% of its mean size), but for one case whose new search missed the lowest heap, by 2.0 eV.", "energies_eV": {"heaped less flat, for the whole cluster (positive if flat is lower)": {"r²SCAN+rVV10": -0.55, "PBEsol": -0.66, "rev-vdW-DF2": -0.3, "HSE06+D3(BJ)": -0.32}, "binding per atom, against lone adatoms": {"r²SCAN+rVV10": 0.32, "PBEsol": 0.37, "rev-vdW-DF2": 0.14, "HSE06+D3(BJ)": 0.13}, "binding of the last atom, against a lone adatom": {"r²SCAN+rVV10": 0.77, "PBEsol": 0.9, "rev-vdW-DF2": 0.38}, "energy per atom over the bulk metal": {"r²SCAN+rVV10": 1.22, "PBEsol": 1.16, "rev-vdW-DF2": 0.84}, "binding per atom, against free atoms": {"r²SCAN+rVV10": 0.47, "PBEsol": 0.42, "rev-vdW-DF2": 0.26, "HSE06+D3(BJ)": 0.36}, "binding against two clusters, of 2 and 2 atoms": {"r²SCAN+rVV10": 1.1, "PBEsol": 1.23, "rev-vdW-DF2": 0.5, "HSE06+D3(BJ)": 0.34}}, "agreement_on_the_sign": {"heaped less flat, for the whole cluster (positive if flat is lower)": "all 4 DFT methods agree", "binding per atom, against lone adatoms": "all 4 DFT methods agree"}, "structures_in_r²SCAN+rVV10": {"surface_cell_ang": [[12.5, 0.0], [6.25, 10.82]], "flat": {"shape": "planar", "raised_atoms": 0, "distances_between_neighbours_ang": [2.65, 2.66, 2.66, 2.71], "each_atom's_nearest_in_the_slab_ang": ["B 3.33", "N 3.33", "B 3.37", "B 3.42"], "heights_over_the_clean_slab's_highest_atom_but_H_ang": [3.22, 3.16, 3.22, 3.23], "largest_move_of_a_slab_atom_but_H_ang": 0.03, "bader_charge_e": 0.06, "atoms'_Hirshfeld_moments_muB": [0.0, 0.0, 0.0, 0.0], "moment_of_the_cell_muB": 0.0, "highest_filled_and_lowest_empty_level_on_the_mesh_from_the_vacuum_eV": [-4.76, -2.42], "binding_within_the_cluster_lifted_off_and_frozen_eV": 0.68, "binding_of_that_frozen_cluster_to_the_slab_eV": 0.63, "distance_to_its_periodic_image_ang": 7.3, "atoms_from_its_middle_ang": ["Zn -2.17 2.33 0.01", "Zn -0.30 0.36 -0.05", "Zn 0.24 -2.23 0.02", "Zn 2.23 -0.46 0.02"], "nearest_slab_atoms_ang": ["N -0.35 1.34 -3.23", "B -2.85 2.79 -3.22", "B -0.35 -1.54 -3.23", "N -0.35 -2.99 -3.23", "B 0.90 0.62 -3.22", "B 2.15 -1.54 -3.22", "N -2.85 1.34 -3.22", "B -1.60 0.62 -3.23", "N 3.40 -0.82 -3.22", "N -1.60 3.51 -3.23", "N 0.90 -0.82 -3.22", "B 3.40 0.62 -3.21", "B 0.90 -3.71 -3.22", "N -1.60 -0.82 -3.23", "N 2.15 1.34 -3.22", "B -0.35 2.79 -3.22"]}, "heaped": {"shape": "three-dimensional", "raised_atoms": 1, "distances_between_neighbours_ang": [2.58, 2.58, 2.58, 2.6, 2.6, 2.6], "each_atom's_nearest_in_the_slab_ang": ["N 3.59", "N 3.58", "N 5.53", "N 3.59"], "heights_over_the_clean_slab's_highest_atom_but_H_ang": [3.31, 3.31, 5.44, 3.31], "largest_move_of_a_slab_atom_but_H_ang": 0.08, "bader_charge_e": 0.05, "atoms'_Hirshfeld_moments_muB": [0.0, 0.0, 0.0, 0.0], "moment_of_the_cell_muB": 0.0, "highest_filled_and_lowest_empty_level_on_the_mesh_from_the_vacuum_eV": [-5.73, -2.65], "binding_within_the_cluster_lifted_off_and_frozen_eV": 1.44, "binding_of_that_frozen_cluster_to_the_slab_eV": 0.42, "distance_to_its_periodic_image_ang": 9.9, "atoms_from_its_middle_ang": ["Zn 1.21 0.87 -0.53", "Zn 0.15 -1.48 -0.53", "Zn 0.00 0.00 1.60", "Zn -1.36 0.61 -0.53"], "nearest_slab_atoms_ang": ["N 1.24 -2.15 -3.88", "N 1.24 2.17 -3.88", "N -2.51 0.01 -3.88", "B -0.01 -2.88 -3.87", "B 1.24 -0.71 -3.90", "B 2.49 1.45 -3.87", "B -1.26 -0.71 -3.90", "B -0.01 1.45 -3.90", "B -2.51 1.45 -3.87", "N 2.49 0.01 -3.88", "N -1.26 -2.15 -3.88", "N -1.26 2.17 -3.88", "N -0.01 0.01 -3.93"]}}, "states_in_HSE06+D3(BJ)": {"flat": {"moment_of_the_cell_muB": 0.0, "highest_filled_and_lowest_empty_level_on_the_mesh_from_the_vacuum_eV": [-4.72, -2.17]}, "heaped": {"moment_of_the_cell_muB": 0.0, "highest_filled_and_lowest_empty_level_on_the_mesh_from_the_vacuum_eV": [-5.76, -2.37]}, "clean slab": {"band_edges_from_the_vacuum_on_a_3x3_mesh_through_Gamma_eV": [-6.57, -0.9]}, "D3's_part_of_heaped_less_flat_which_can_jump_with_coordination_eV": 0.22}, "beyond_DFT": "RPA single points on r²SCAN+rVV10's structures put the heaped cluster -0.35 eV from the flat one. They take PBEsol's orbitals without spin, a cutoff of 570 eV, a screening cutoff of 300 eV and the same k-mesh, and their convergence in those wasn't tested.", "lone_adatom": {"binding_against_the_free_atom_eV": {"r²SCAN+rVV10": 0.14, "PBEsol": 0.05, "rev-vdW-DF2": 0.12, "HSE06+D3(BJ)": 0.23}, "in_r²SCAN+rVV10": {"each_atom's_nearest_in_the_slab_ang": ["B 3.54"], "heights_over_the_clean_slab's_highest_atom_but_H_ang": [3.23], "largest_move_of_a_slab_atom_but_H_ang": 0.03, "bader_charge_e": 0.02, "atoms'_Hirshfeld_moments_muB": [0.0], "moment_of_the_cell_muB": 0.0, "highest_filled_and_lowest_empty_level_on_the_mesh_from_the_vacuum_eV": [-6.09, -1.13]}}, "free_atom's_unpaired_electrons": {"r²SCAN+rVV10": 0.0, "PBEsol": 0.0, "rev-vdW-DF2": 0.0, "HSE06+D3(BJ)": 0.0}, "bulk_metal_cohesive_energy_eV": {"r²SCAN+rVV10": 1.69, "PBEsol": 1.58, "rev-vdW-DF2": 1.1}, "clean_slab_in_r²SCAN+rVV10": {"band_edges_from_the_vacuum_on_a_3x3_mesh_through_Gamma_eV": [-6.04, -0.84]}, "other_runs": "Those of the lone adatom, the clean slab and the other references are in this pair's record of two atoms, and each smaller cluster's in its own.", "run_times": ["relaxations with a learned potential, and not DFT, 5 runs (54 atoms): 1 to 6 s each on one shared H100.", "search for a cluster's structures on the learned potential PET-MAD-S v1.6.0 (54 atoms): 254 s on 8 vCPUs (AMD EPYC).", "search for a cluster's structures on the learned potential PET-OMat-S v1.0.0 (54 atoms): 272 s on 8 vCPUs (AMD EPYC).", "r²SCAN+rVV10 points of a first look at a cluster, in the DFT code, 4 runs (54 atoms): 39 to 61 s each on 8 vCPUs (AMD EPYC).", "r²SCAN+rVV10 points of a first look at a cluster (first steps chosen on PET-MAD-S v1.6.0, corrected to them), in the DFT code, 6 runs (54 atoms): 49 to 198 s each on 8 vCPUs (AMD EPYC, AMD EPYC 9755, Intel Xeon).", "r²SCAN+rVV10 points of a first look at a cluster (first steps chosen on PET-OMat-S v1.0.0, corrected to them), in the DFT code, 8 runs (54 atoms): 48 to 149 s each on 8 vCPUs (AMD EPYC, AMD EPYC 9755, Intel Xeon).", "r²SCAN+rVV10 points that relax a cluster, in the DFT code, 4 runs (54 atoms): 37 to 283 s each on 8 vCPUs (AMD EPYC, Intel Xeon).", "r²SCAN+rVV10 points that relax a cluster (first steps chosen on PET-OMat-S v1.0.0, corrected to them), in the DFT code, 3 runs (54 atoms): 42 to 125 s each on 8 vCPUs (AMD EPYC, Intel Xeon).", "r²SCAN+rVV10 points that relax a cluster (first steps chosen on PET-MAD-S v1.6.0, corrected to them), in the DFT code (54 atoms): 118 s on 8 vCPUs (Intel Xeon).", "r²SCAN+rVV10 points that relax a cluster, with the search for lower states (first steps chosen on PET-OMat-S v1.0.0, corrected to them), in the DFT code, 2 runs (54 atoms): 111 to 183 s each on 16 vCPUs (AMD EPYC, Intel Xeon).", "r²SCAN+rVV10 points that relax a cluster, with the search for lower states, in the DFT code, 2 runs (54 atoms): 64 to 154 s each on 16 vCPUs (AMD EPYC, Intel Xeon).", "PBEsol points that relax a cluster, with the search for lower states (first steps chosen on PET-OMat-S v1.0.0, corrected to them), in the DFT code (54 atoms): 71 s on 16 vCPUs (Intel Xeon).", "rev-vdW-DF2 points that relax a cluster, with the search for lower states (first steps chosen on PET-OMat-S v1.0.0, corrected to them), in the DFT code (54 atoms): 112 s on 16 vCPUs (AMD EPYC).", "HSE06+D3(BJ) single point of a cluster on its slab, with the search for lower states, in the DFT code, 2 runs (54 atoms): 192 to 437 s each on 32 vCPUs (AMD EPYC, Intel Xeon).", "r²SCAN+rVV10 single points of a cluster lifted off its slab, with the search for lower states, in the DFT code, 2 runs (4 atoms): 42 to 108 s each on 8 vCPUs (AMD EPYC).", "PBEsol points that relax a cluster, with the search for lower states, in the DFT code (54 atoms): 26 s on 16 vCPUs (AMD EPYC).", "rev-vdW-DF2 points that relax a cluster, with the search for lower states, in the DFT code (54 atoms): 64 s on 16 vCPUs (AMD EPYC).", "RPA single points on PBEsol's orbitals in the DFT code (54 atoms): 548 s on one H100."]}